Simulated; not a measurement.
{"series": "Wet etching by HO₂⁻, keeping its O–O bond, with 3 further water molecules: Si–OSiH₃, with OH or OSiH₃ on the centre", "what_changes": "the number of OSiH₃ groups on the centre", "about": "These values are gathered from the members' own records, and the series may have further members that aren't given here. A pair of members is compared in the methods that have both. The methods disagree on it if two put it in opposite orders, each by more than any stated margin, and it's otherwise too close to tell if one is within that margin. Signs are counted likewise. A percentage is null where the mean size is within the margin. Agreement between methods doesn't show that they're right.", "quantities": [{"quantity": "the free-energy barrier at 25 °C, in kJ/mol, as the largest rise from the separate reactants, their complex or an intermediate", "methods_and_checks": ["Each cluster is a free molecule, whose name gives the bond that breaks after a dash, or as atoms 1 and 2 of its SMILES, and one step's rate isn't a film's etch rate. The functionals' values are def2-TZVPD single points by PySCF 2.15.1, in SMD water unless another continuum is named, on B3LYP-D4's structures, which a learned potential proposed, and with B3LYP-D4's vibrations. Any CCSD(T) is Psi4 1.11's DLPNO, with MP2's correction to the basis limit and ωB97M-V's solvation. The separate reactants are the cluster alone, and the etchant with its waters, each at 1 mol/L but for water, which is pure. Every method's barrier is along the path whose top is the lowest found by ωB97M-V, though it may start from a minimum beside that path, and every method's highest free energy is on that same path, which needn't be the lowest by the other methods. These calculations missed their check against measurements. ωB97M-V's barriers are 13 kJ/mol (17%) off on average for molecules in water, and order 49 of 53 clearly different pairs rightly, but its differences are about as far off as the measured ones are large. Against films' etch rates it's 27 kJ/mol (30%) off for Si, Ge and their compounds, and 44 (54%) too low for metals' oxides. It orders only 24 of 35 clear pairs of films rightly, and wrongly makes nitride faster than silica in dilute HF, and Ge slower than Si in H₂O₂."], "members": [{"member": "Si(OH)₃–OSiH₃", "note": "Associative.", "ωB97M-V": 66.1, "PBE0-D3(BJ)": 69.5, "r²SCAN-D4": 64.0, "LC-ωPBE-D3(BJ)": 71.7, "CCSD(T)": 68.2, "ωB97M-V in C-PCM": 60.1}, {"member": "Si(OSiH₃)(OH)₂–OSiH₃", "note": "Associative.", "ωB97M-V": 66.0, "PBE0-D3(BJ)": 75.0, "r²SCAN-D4": 66.8, "LC-ωPBE-D3(BJ)": 72.8, "ωB97M-V in C-PCM": 60.1}, {"member": "Si(OSiH₃)₂(OH)–OSiH₃", "note": "Associative.", "ωB97M-V": 65.7, "PBE0-D3(BJ)": 68.6, "r²SCAN-D4": 63.0, "LC-ωPBE-D3(BJ)": 71.0, "ωB97M-V in C-PCM": 61.0}, {"member": "Si(OSiH₃)₃–OSiH₃", "note": "Associative.", "ωB97M-V": 69.9, "PBE0-D3(BJ)": 72.8, "r²SCAN-D4": 64.2, "LC-ωPBE-D3(BJ)": 77.7, "ωB97M-V in C-PCM": 64.8}], "agreement": {"margin": 4.0, "all methods": {"on_each_member's_sign": {"agree": 4, "disagree": 0}, "on_each_pair's_order": {"agree": 0, "disagree": 0, "too_close_to_tell": 6}}, "PBE0-D3(BJ) against ωB97M-V": {"on_each_member's_sign": {"agree": 4, "disagree": 0}, "on_each_pair's_order": {"agree": 1, "disagree": 0, "too_close_to_tell": 5}, "mean_difference": 4.55, "mean_absolute_difference_as_percent_of_the_mean_size": 6.8, "mean_absolute_difference_in_changes_between_members_as_percent_of_their_mean_size": null}, "r²SCAN-D4 against ωB97M-V": {"on_each_member's_sign": {"agree": 4, "disagree": 0}, "on_each_pair's_order": {"agree": 0, "disagree": 0, "too_close_to_tell": 6}, "mean_difference": -2.43, "mean_absolute_difference_as_percent_of_the_mean_size": 4.2, "mean_absolute_difference_in_changes_between_members_as_percent_of_their_mean_size": null}, "LC-ωPBE-D3(BJ) against ωB97M-V": {"on_each_member's_sign": {"agree": 4, "disagree": 0}, "on_each_pair's_order": {"agree": 1, "disagree": 0, "too_close_to_tell": 5}, "mean_difference": 6.38, "mean_absolute_difference_as_percent_of_the_mean_size": 9.5, "mean_absolute_difference_in_changes_between_members_as_percent_of_their_mean_size": null}, "ωB97M-V in C-PCM against ωB97M-V": {"on_each_member's_sign": {"agree": 4, "disagree": 0}, "on_each_pair's_order": {"agree": 0, "disagree": 0, "too_close_to_tell": 6}, "mean_difference": -5.43, "mean_absolute_difference_as_percent_of_the_mean_size": 8.1, "mean_absolute_difference_in_changes_between_members_as_percent_of_their_mean_size": null}}}, {"quantity": "the path's highest free energy above the separate reactants at 25 °C, in kJ/mol", "methods_and_checks": ["Each cluster is a free molecule, whose name gives the bond that breaks after a dash, or as atoms 1 and 2 of its SMILES, and one step's rate isn't a film's etch rate. The functionals' values are def2-TZVPD single points by PySCF 2.15.1, in SMD water unless another continuum is named, on B3LYP-D4's structures, which a learned potential proposed, and with B3LYP-D4's vibrations. Any CCSD(T) is Psi4 1.11's DLPNO, with MP2's correction to the basis limit and ωB97M-V's solvation. The separate reactants are the cluster alone, and the etchant with its waters, each at 1 mol/L but for water, which is pure. Every method's barrier is along the path whose top is the lowest found by ωB97M-V, though it may start from a minimum beside that path, and every method's highest free energy is on that same path, which needn't be the lowest by the other methods. These calculations missed their check against measurements. ωB97M-V's barriers are 13 kJ/mol (17%) off on average for molecules in water, and order 49 of 53 clearly different pairs rightly, but its differences are about as far off as the measured ones are large. Against films' etch rates it's 27 kJ/mol (30%) off for Si, Ge and their compounds, and 44 (54%) too low for metals' oxides. It orders only 24 of 35 clear pairs of films rightly, and wrongly makes nitride faster than silica in dilute HF, and Ge slower than Si in H₂O₂."], "members": [{"member": "Si(OH)₃–OSiH₃", "ωB97M-V": 61.2, "PBE0-D3(BJ)": 59.5, "r²SCAN-D4": 52.2, "LC-ωPBE-D3(BJ)": 69.0, "CCSD(T)": 66.0, "ωB97M-V in C-PCM": 50.6}, {"member": "Si(OSiH₃)(OH)₂–OSiH₃", "ωB97M-V": 62.7, "PBE0-D3(BJ)": 66.8, "r²SCAN-D4": 56.0, "LC-ωPBE-D3(BJ)": 71.9, "ωB97M-V in C-PCM": 51.9}, {"member": "Si(OSiH₃)₂(OH)–OSiH₃", "ωB97M-V": 61.5, "PBE0-D3(BJ)": 63.1, "r²SCAN-D4": 53.6, "LC-ωPBE-D3(BJ)": 69.9, "ωB97M-V in C-PCM": 53.6}, {"member": "Si(OSiH₃)₃–OSiH₃", "ωB97M-V": 69.9, "PBE0-D3(BJ)": 72.8, "r²SCAN-D4": 64.2, "LC-ωPBE-D3(BJ)": 77.7, "ωB97M-V in C-PCM": 64.8}], "agreement": {"margin": 4.0, "all methods": {"on_each_member's_sign": {"agree": 4, "disagree": 0}, "on_each_pair's_order": {"agree": 3, "disagree": 0, "too_close_to_tell": 3}}, "PBE0-D3(BJ) against ωB97M-V": {"on_each_member's_sign": {"agree": 4, "disagree": 0}, "on_each_pair's_order": {"agree": 3, "disagree": 0, "too_close_to_tell": 3}, "mean_difference": 1.72, "mean_absolute_difference_as_percent_of_the_mean_size": 4.0, "mean_absolute_difference_in_changes_between_members_as_percent_of_their_mean_size": 68.5}, "r²SCAN-D4 against ωB97M-V": {"on_each_member's_sign": {"agree": 4, "disagree": 0}, "on_each_pair's_order": {"agree": 3, "disagree": 0, "too_close_to_tell": 3}, "mean_difference": -7.33, "mean_absolute_difference_as_percent_of_the_mean_size": 11.5, "mean_absolute_difference_in_changes_between_members_as_percent_of_their_mean_size": 40.7}, "LC-ωPBE-D3(BJ) against ωB97M-V": {"on_each_member's_sign": {"agree": 4, "disagree": 0}, "on_each_pair's_order": {"agree": 3, "disagree": 0, "too_close_to_tell": 3}, "mean_difference": 8.3, "mean_absolute_difference_as_percent_of_the_mean_size": 13.0, "mean_absolute_difference_in_changes_between_members_as_percent_of_their_mean_size": 17.6}, "ωB97M-V in C-PCM against ωB97M-V": {"on_each_member's_sign": {"agree": 4, "disagree": 0}, "on_each_pair's_order": {"agree": 3, "disagree": 0, "too_close_to_tell": 3}, "mean_difference": -8.6, "mean_absolute_difference_as_percent_of_the_mean_size": 13.5, "mean_absolute_difference_in_changes_between_members_as_percent_of_their_mean_size": 72.5}}}]}